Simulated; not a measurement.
{"formula": "LaY3Pd4", "space_group": "Pm", "property": "Bader charges", "method": {"name": "r²SCAN, with Bader's analysis of the density", "program": "our DFT code", "known_error": "In our tests on over 100 crystals, our DFT code's and VASP's mean charges of an element differed by 0.01 e in the median, and by about 0.3 e at most, in perchlorates, where our DFT code's match a calculation with all the electrons."}, "notes": ["Sites are numbered by element in the order of the structure's list, and are given only where an element's atoms differ by 0.05 e or more.", "A Bader charge is not an oxidation state: in a salt it's usually smaller, and in an alloy it also counts how the atoms share the space.", "Our own script averages the atoms' charges, and gives any maximum of the density on a bond between two like atoms of a non-metal or metalloid to those atoms.", "Electrons between the atoms, as in an electride, count as an atom's unless the density has a maximum there."], "values": {"mean_charges_e": {"La": 1.36, "Y": 1.64, "Pd": -1.57}, "charges_of_unlike_sites_e": {"Pd1": -1.52, "Pd2": -1.64, "Pd3": -1.57, "Pd4": -1.54}, "mean_basin_volumes_Å3": {"La": 22.6, "Y": 16.5, "Pd": 28.0}}, "structure": {"cell": {"a": 5.579, "b": 4.651, "c": 7.102, "beta": 91.31}, "sites": [["La", "1a", 0, 0, 0], ["Y", "1a", 0.2144, 0, 0.5007], ["Y", "1b", 0.4988, 0.5, 0.1356], ["Y", "1b", 0.7098, 0.5, 0.6272], ["Pd", "1a", 0.5107, 0, 0.8549], ["Pd", "1a", 0.6975, 0, 0.3602], ["Pd", "1b", 0.0095, 0.5, 0.2908], ["Pd", "1b", 0.2113, 0.5, 0.7616]], "relaxed_in": "r²SCAN", "starting_structure": "a guess, made by putting other elements into another crystal's structure, and relaxing or resizing it with learned potentials"}, "ground_state": {"method": "r²SCAN", "program": "our DFT code", "energy_above_hull_meV_per_atom": 9, "magnetic_order": "none"}, "run_times": {"this_property": ["Our DFT code, r²SCAN single point with Bader charges (8 atoms, 480 k-points): 20 s on 16 vCPUs (AMD EPYC)."]}}